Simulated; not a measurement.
{"formula": "Mg2UO2(PO4)2", "space_group": "C2/m", "property": "effective masses", "method": {"name": "r²SCAN without spin–orbit coupling or phonons, as the bare bands' conductivity masses, averaged over each edge's carriers at 300 K", "program": "The DFT code and BoltzTraP2 26.3.1"}, "notes": ["A carrier's mass is the harmonic mean over directions.", "The distance to the next band is the least at one k-point, among the states within 0.1 eV of the edge.", "A density-of-states mass gives the effective density of states at 300 K, and can lie under the conductivity mass where a band isn't parabolic.", "Values are capped at 50 mₑ. A heavier mass is only rough, and the interpolation's noise can make it far too light.", "In reality an actinide's 5f bands are much changed by spin–orbit coupling and by correlation, which are left out, so the figures for any edge that is made of them are only a rough guide.", "Coordinates of k are in the reciprocal axes of the conventional cell.", "The remaining notes are on the crystal's structure and ground state.", "Where empty 5f levels set the gap, that in r²SCAN can be far narrower than a hybrid functional's, and we haven't tested it against measurement.", "With spin–orbit coupling a gap in r²SCAN is usually too narrow, so it needn't be nearer the real one than the gap without."], "caution": "Some of these results are doubtful; see the notes after them.", "values": {"electron_mass_mₑ": "over 50", "electron_masses_by_direction_mₑ": {"along c": "over 50", "along b": "over 50", "normal to the bc plane": "over 50"}, "electron_density_of_states_mass_mₑ": 39, "effective_density_of_conduction_states_at_300_K_per_cm3": 6.2e+21, "conduction_bottom_at": "zone-boundary point k = (0, 0, 0.5)", "distance_to_the_next_conduction_band_eV": 0.26, "hole_mass_mₑ": 3.9, "hole_masses_by_direction_mₑ": {"at 5° from c": 2.2, "along b": 4.4, "at 5° from the normal to the bc plane": 9.8}, "hole_density_of_states_mass_mₑ": 8.1, "effective_density_of_valence_states_at_300_K_per_cm3": 5.8e+20, "valence_top_at": "near k = (1, 0.2, 0)", "distance_to_the_next_valence_band_eV": 0.01}, "structure": {"cell": {"a": 13.895, "b": 5.666, "c": 5.153, "beta": 110.18}, "sites": [["Mg", "4e", 0.25, 0.25, 0], ["U", "2a", 0, 0, 0], ["P", "4i", 0.3666, 0, 0.6125], ["O", "4i", 0.1237, 0, 0.9267], ["O", "4i", 0.2901, 0, 0.7679], ["O", "4i", 0.3123, 0, 0.2996], ["O", "8j", 0.0648, 0.2792, 0.3047]], "relaxed_in": "r²SCAN", "starting_structure": "a guess, made by putting other elements into another crystal's structure, and relaxing or resizing it with learned potentials"}, "ground_state": {"method": "r²SCAN", "program": "dft", "energy_above_hull_meV_per_atom": 0, "magnetic_order": "none"}, "notes_on_the_results": {"notes": ["Electrons, whose edge lies at the zone-boundary point k = (0, 0, 0.5): 99 mₑ along c, 2000 along b and 8600 normal to the bc plane, with a harmonic mean of 280. Their density-of-states mass, with all bands and valleys, is 39.5 mₑ. At the edge's own wavevector, the next band lies 0.38 eV higher. Among the states within 0.1 eV of the edge, that vertical distance falls to about 0.26 eV.", "HSE06 puts the conduction bottom at zone-boundary point k = (1, 0, −0.5), so the electrons' masses may differ from these.", "The gap of these bands, 2.17 eV, is well under HSE06's with spin–orbit coupling, 3.68, so their edges may be other states than the real ones, or have other shapes."], "on_the_method": {"known_error": "We have no test on bands as narrow as its electrons' and holes', whose masses depend strongly on the functional, and whose real carriers often hop as small polarons."}}, "run_times": {"this_property": ["r²SCAN single point with band energies, 5 runs (15 atoms, 48 k-points): from 8 s (bands at 297 k-points) to 29 s (bands at 320 k-points) on 16 vCPUs, summing to 78 s.", "r²SCAN single point with band energies (15 atoms, 48 k-points, bands at 1 k-point): 15 s on 4 vCPUs (Intel Xeon).", "BoltzTraP2, band interpolation and Boltzmann transport (15 atoms, 6 bands, 500 irreducible k-points): 7 s on 4 vCPUs (Intel Xeon).", "Together these used 22 vCPU-minutes."]}}